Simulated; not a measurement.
{"subject": "Diffusion of H as an interstitial along the coincidence interface of NiAl(110) with N-terminated wurtzite AlN(000-1)", "series": ["Interstitials diffusing along the coincidence interface of NiAl(110) with N-terminated wurtzite AlN(000-1), in which the moving element changes", "Diffusion of H as an interstitial along interfaces of NiAl (CsCl type), in which the liner or cap changes"], "method": "Plane-wave PAW r²SCAN, at a cutoff of 510 eV, with no spin–orbit coupling, zero-point energy, tunnelling or entropy. The periodic cell has 196 sites and one defect, 8.1 Å from its images. Its size is fixed, as are the atoms at its second interface, 14.2 Å away through the NiAl and 10.3 Å on the other side. The perfect crystal's cell has 128 sites, and meshes that are about as dense. A learned potential proposed the defect's forms and the hops between them, some of several atoms at once, from 4.5 Å into the NiAl, where heights are negative, to 1.0 Å beyond the interface. The guest wasn't tried on the sites of the AlN or inside that, where it may lie lower. An optimiser of ours then relaxed on r²SCAN's forces the forms that might be lowest, and the forms and saddles of the lowest routes, aiming at 0.03 eV/Å, on 4 k-points and with a Gaussian smearing of 0.25 eV. Those runs had no spin. Hops in which atoms pass from site to site in a ring round the cell, or that take an antisite about half its width from the rest of the defect, were left out. Each relaxed hop was traced from end to end, in steps that move no atom by more than about 0.7 Å, so a short one may have no points but its ends and its top. No frequencies were calculated. Each energy is a single point on 26 k-points, with a search for lower electronic states, extrapolated from a smearing of 0.15 eV. There the program solves a few k-points and interpolates to the rest, and the search's trials take a coarser mesh. The other methods are such single points on r²SCAN's deciding structures, on 26 k-points, scaled to their own volume of NiAl: PBEsol (480 eV, lengths × 0.9993) and RPBE (480 eV, lengths × 1.0186). Lengths, charges and moments are r²SCAN's. A route is a chain of hops that carries H on without end, at least partly along the named direction, and its migration barrier is its highest point over that defect's lowest form. Each migration barrier counts from the lowest state in its own cell, so where the interface binds the mover it can have a higher one than the crystal and still carry more.", "known_errors": "In random cases without a gap, a second search, twice as hard and on another potential, changed the easiest direction's value by 0.03 eV on average (2% of the mean value), and by over 0.1 eV in 4 of 32, and the other direction's by 0.02 eV on average (1% of the mean value), and by over 0.1 eV in 3 of 32. In tests, mostly of metals' grain boundaries, a new search in a cell of about twice the area changed the easiest direction's value by 0.15 eV on average (8% of the mean value), and by over 0.1 eV in 7 of 12, and the other direction's by 0.13 eV on average (6% of the mean value), and by over 0.1 eV in 3 of 11. One ordered boundary or interface at 0 K isn't a real one, which is more disordered and has many routes.", "lab_check": "This sort missed its lab check, of activation energies along wires' interfaces. Differences between liners or caps were off by 0.39 eV, or 128% of their measured size. Real liners and caps are often amorphous, and ours are crystals.", "clean_interface": {"method": "r²SCAN", "surface_cells_of_wire_and_partner": [8, 11], "angle_between_their_shortest_lattice_vectors_deg": 12.4, "wire_strain_percent": 0, "partner_principal_strains_percent": [3.7, -2.7], "wire_thickness_A": 14.2, "partner_thickness_A": 10.3, "wire_atoms_in_a_full_layer": 16, "wire_atoms_added_at_the_interface": -4, "wires_outer_layers": [{"atoms": 12, "spacing_from_the_partners_first_layer_A": 1.84}], "pairs_across_the_interface": {"Al-Al": {"shortest_A": 2.65, "within_2.9_A": {"pairs_per_nm2": 6.5, "mean_A": 2.77}}, "Al-N": {"shortest_A": 1.88, "within_2.3_A": {"pairs_per_nm2": 7.5, "mean_A": 1.94}}, "Ni-Al": {"shortest_A": 2.72, "within_2.94_A": {"pairs_per_nm2": 5.4, "mean_A": 2.83}}, "Ni-N": {"shortest_A": 1.98, "within_2.34_A": {"pairs_per_nm2": 5.4, "mean_A": 2.03}}}, "work_of_separation_J_m2": 3.96, "parted_face": "The faces keep the interface's own arrangement or number of atoms, so they aren't both perfect.", "work_of_adhesion_against_a_perfect_face_J_m2": 3.44, "work_of_parting_one_layer_within_the_wire_J_m2": 3.42, "found_by": "learned potentials' searches over translations and the number of the wire's formula units, with the lowest forms relaxed in r²SCAN. The orientation and termination were chosen, and the interface was kept sharp.", "antisites": "The clean interface already has Ni on a site of the crystal's Al (2.8 Å from the plane). Sites here are named by their atoms in the clean cell. So a guest or vacancy in such an atom's place is really on the other sublattice, and its binding includes that antisite's removal, while the other element in its place restores the crystal's order."}, "in_the_perfect_crystal": [{"defect": "H as an interstitial", "searched": {"PET-MAD": {"starts": 19, "forms": 1, "paths": 5}, "r²SCAN": {"forms": 1, "paths": 1}}, "forms": [{"form": "A", "H": {"neighbours_A": {"Ni": [1.57, 1.57]}, "next_atom_beyond_those_A": 2.06, "Voronoi_volume_A3": 6.7, "Bader_charge_e": -0.65}, "over_the_lowest_form_eV": {"r²SCAN": 0.0}}], "main_hops": [{"hop": 1, "between_forms": ["A", "A"], "atoms_that_move_A": [["H", 2.03]], "H_at_the_top": {"neighbours_A": {"Ni": [1.52, 2.02, 2.02], "Al": [1.74, 1.74]}, "next_atom_beyond_those_A": 2.59, "Voronoi_volume_A3": 6.8}, "top_over_its_two_ends_eV": {"r²SCAN": [0.55, 0.55]}, "top_over_the_lowest_form_eV": {"r²SCAN": 0.55}}], "lowest_route_in_any_direction": {"hops_in_a_repeat": 2, "repeat_A": 2.86, "highest_hop": 1, "migration_barrier_eV": {"r²SCAN": 0.55, "PBEsol": 0.56, "RPBE": 0.5}}}], "at_the_interface": [{"defect": "H as an interstitial", "searched": {"PET-MAD": {"starts": 224, "forms": 60, "paths": 498}, "r²SCAN": {"forms": 18, "paths": 17, "further_tops_looked_at": 20}}, "forms": [{"form": "A", "H": {"height_A": -1.41, "neighbours_A": {"Ni": [1.66, 1.67]}, "next_atom_beyond_those_A": 1.94, "Voronoi_volume_A3": 11.0, "Bader_charge_e": -0.49}, "over_the_lowest_form_eV": {"r²SCAN": 0.0}}, {"form": "B", "H": {"height_A": -2.05, "neighbours_A": {"Ni": [1.65, 1.66], "Al": [1.96]}, "next_atom_beyond_those_A": 2.52, "Voronoi_volume_A3": 12.3, "Bader_charge_e": -0.39}, "over_the_lowest_form_eV": {"r²SCAN": 0.07}}, {"form": "C", "H": {"height_A": -1.74, "neighbours_A": {"Ni": [1.53], "Al": [1.94, 1.98]}, "next_atom_beyond_those_A": 2.64, "Voronoi_volume_A3": 13.1}, "over_the_lowest_form_eV": {"r²SCAN": 0.22}}, {"form": "D", "H": {"height_A": -0.98, "neighbours_A": {"Ni": [1.56], "Al": [1.92, 1.97, 2.01]}, "next_atom_beyond_those_A": 2.54, "Voronoi_volume_A3": 9.7, "Bader_charge_e": -0.74}, "over_the_lowest_form_eV": {"r²SCAN": 0.25}}, {"form": "E", "H": {"height_A": -1.13, "neighbours_A": {"Ni": [1.61, 1.65], "Al": [1.96, 2.1]}, "next_atom_beyond_those_A": 2.59, "Voronoi_volume_A3": 8.9}, "over_the_lowest_form_eV": {"r²SCAN": 0.25}}, {"form": "F", "H": {"height_A": -1.19, "neighbours_A": {"Ni": [1.62, 1.62], "Al": [1.87, 1.91]}, "next_atom_beyond_those_A": 2.57, "Voronoi_volume_A3": 8.9, "Bader_charge_e": -0.65}, "over_the_lowest_form_eV": {"r²SCAN": 0.29}}, {"form": "G", "H": {"height_A": -1.34, "neighbours_A": {"Ni": [1.55]}, "next_atom_beyond_those_A": 1.89, "Voronoi_volume_A3": 10.6}, "over_the_lowest_form_eV": {"r²SCAN": 0.36}}, {"form": "H", "H": {"height_A": -0.79, "neighbours_A": {"Ni": [1.61, 1.63]}, "next_atom_beyond_those_A": 1.95, "Voronoi_volume_A3": 7.4}, "over_the_lowest_form_eV": {"r²SCAN": 0.36}}, {"form": "I", "H": {"height_A": -1.09, "neighbours_A": {"Ni": [1.56], "Al": [1.88, 1.89]}, "next_atom_beyond_those_A": 2.39, "Voronoi_volume_A3": 10.8}, "over_the_lowest_form_eV": {"r²SCAN": 0.39}}, {"form": "J", "H": {"height_A": -1.25, "neighbours_A": {"Al": [1.68, 1.72]}, "next_atom_beyond_those_A": 2.45, "Voronoi_volume_A3": 13.7, "Bader_charge_e": -0.91}, "over_the_lowest_form_eV": {"r²SCAN": 0.43}}, {"form": "K", "H": {"height_A": -1.14, "neighbours_A": {"Ni": [1.62, 1.65], "Al": [1.91, 1.96]}, "next_atom_beyond_those_A": 2.36, "Voronoi_volume_A3": 7.6, "Bader_charge_e": -0.65}, "over_the_lowest_form_eV": {"r²SCAN": 0.45}}, {"form": "L", "H": {"height_A": -1.92, "neighbours_A": {"Ni": [1.59, 1.65], "Al": [1.88, 1.95]}, "next_atom_beyond_those_A": 2.67, "Voronoi_volume_A3": 9.3, "Bader_charge_e": -0.55}, "over_the_lowest_form_eV": {"r²SCAN": 0.46}}, {"form": "M", "H": {"height_A": -1.12, "neighbours_A": {"Ni": [1.65, 1.65], "Al": [1.82, 1.84]}, "next_atom_beyond_those_A": 2.61, "Voronoi_volume_A3": 8.1, "Bader_charge_e": -0.67}, "over_the_lowest_form_eV": {"r²SCAN": 0.56}}], "main_hops": [{"hop": 1, "between_forms": ["F", "L"], "atoms_that_move_A": [["H", 1.63]], "H_at_the_top": {"height_A": -1.67, "neighbours_A": {"Ni": [1.51]}, "next_atom_beyond_those_A": 1.95, "Voronoi_volume_A3": 10.2, "Bader_charge_e": -0.5}, "top_over_its_two_ends_eV": {"r²SCAN": [0.28, 0.11]}, "top_over_the_lowest_form_eV": {"r²SCAN": 0.57}}, {"hop": 2, "between_forms": ["I", "E"], "atoms_that_move_A": [["H", 2.34]], "H_at_the_top": {"height_A": -1.67, "neighbours_A": {"Ni": [1.71, 1.92, 2.0], "Al": [1.87, 1.95]}, "next_atom_beyond_those_A": 2.85, "Voronoi_volume_A3": 9.6}, "top_over_its_two_ends_eV": {"r²SCAN": [0.23, 0.36]}, "top_over_the_lowest_form_eV": {"r²SCAN": 0.61}}, {"hop": 3, "between_forms": ["G", "E"], "atoms_that_move_A": [["H", 2.34]], "H_at_the_top": {"height_A": -1.68, "neighbours_A": {"Ni": [1.7, 1.94, 2.0], "Al": [1.87, 1.95]}, "next_atom_beyond_those_A": 2.85, "Voronoi_volume_A3": 9.6}, "top_over_its_two_ends_eV": {"r²SCAN": [0.26, 0.36]}, "top_over_the_lowest_form_eV": {"r²SCAN": 0.61}}, {"hop": 4, "between_forms": ["G", "L"], "atoms_that_move_A": [["H", 2.28]], "H_at_the_top": {"height_A": -1.24, "neighbours_A": {"Ni": [1.55], "Al": [1.69, 1.69]}, "next_atom_beyond_those_A": 2.59, "Voronoi_volume_A3": 10.5}, "top_over_its_two_ends_eV": {"r²SCAN": [0.3, 0.19]}, "top_over_the_lowest_form_eV": {"r²SCAN": 0.65}}, {"hop": 5, "between_forms": ["I", "C"], "atoms_that_move_A": [["H", 1.98]], "H_at_the_top": {"height_A": -1.53, "neighbours_A": {"Ni": [1.73, 1.92], "Al": [1.8, 1.91]}, "next_atom_beyond_those_A": 2.76, "Voronoi_volume_A3": 11.0}, "top_over_its_two_ends_eV": {"r²SCAN": [0.34, 0.51]}, "top_over_the_lowest_form_eV": {"r²SCAN": 0.72}}, {"hop": 6, "between_forms": ["D", "J"], "atoms_that_move_A": [["H", 2.65]], "H_at_the_top": {"height_A": -1.13, "neighbours_A": {"Al": [1.9, 1.99, 2.17, 2.26]}, "next_atom_beyond_those_A": 2.58, "Voronoi_volume_A3": 10.8, "Bader_charge_e": -0.81}, "top_over_its_two_ends_eV": {"r²SCAN": [0.55, 0.37]}, "top_over_the_lowest_form_eV": {"r²SCAN": 0.8}}, {"hop": 7, "between_forms": ["H", "M"], "atoms_that_move_A": [["H", 1.97]], "H_at_the_top": {"height_A": -0.99, "neighbours_A": {"Ni": [1.52], "Al": [1.83, 1.96]}, "next_atom_beyond_those_A": 2.41, "Voronoi_volume_A3": 8.8}, "top_over_its_two_ends_eV": {"r²SCAN": [0.55, 0.35]}, "top_over_the_lowest_form_eV": {"r²SCAN": 0.91}}, {"hop": 8, "between_forms": ["H", "K"], "atoms_that_move_A": [["H", 2.45]], "H_at_the_top": {"height_A": -1.44, "neighbours_A": {"Ni": [1.55, 1.9, 2.03], "Al": [1.78, 1.87]}, "next_atom_beyond_those_A": 2.79, "Voronoi_volume_A3": 7.5}, "top_over_its_two_ends_eV": {"r²SCAN": [0.59, 0.5]}, "top_over_the_lowest_form_eV": {"r²SCAN": 0.95}}], "lowest_route_along_[001]": {"hops_in_a_repeat": 9, "repeat_A": {"[001]": 11.45, "[1-10]": 8.1}, "highest_hop": 8, "migration_barrier_eV": {"r²SCAN": 0.95, "PBEsol": 0.94, "RPBE": 0.85}}, "lowest_route_along_[1-10]": {"hops_in_a_repeat": 7, "repeat_A": {"[001]": 0.0, "[1-10]": 8.1}, "highest_hop": 4, "migration_barrier_eV": {"r²SCAN": 0.65, "PBEsol": 0.74, "RPBE": 0.55}}}], "result": {"in the perfect crystal": {"migration_barrier_eV": {"r²SCAN": 0.55, "PBEsol": 0.56, "RPBE": 0.5}}, "along [001]": {"migration_barrier_eV": {"r²SCAN": 0.95, "PBEsol": 0.94, "RPBE": 0.85}}, "along [1-10]": {"migration_barrier_eV": {"r²SCAN": 0.65, "PBEsol": 0.74, "RPBE": 0.55}}, "segregation_energy_eV_negative_if_bound": {"r²SCAN": -0.88, "PBEsol": -0.81, "RPBE": -0.77}, "easiest_top_over_the_lowest_state_in_the_perfect_crystal_eV": {"r²SCAN": -0.22, "PBEsol": -0.07, "RPBE": -0.22}, "easiest_direction_less_the_perfect_crystal_eV": {"r²SCAN": 0.1, "PBEsol": 0.18, "RPBE": 0.05}, "agreement": "In r²SCAN and PBEsol the migration barrier is higher along the interface. In RPBE the difference is within 0.05 eV of zero. They span 0.13 eV, or 72% of the largest.", "with_the_segregation_energy_counted": {"about": "That difference plus the segregation energy is the change in the activation energy of the flux that this defect carries, while it's dilute and in equilibrium with the perfect crystal. A strongly bound one soon fills its sites, and then gains less. Another defect may carry more.", "easiest_direction_less_the_perfect_crystal_eV": {"r²SCAN": -0.78, "PBEsol": -0.63, "RPBE": -0.72}, "agreement": "The methods agree on the sign. In r²SCAN, PBEsol and RPBE that flux has a lower activation energy along the interface. They span 0.15 eV, or 19% of the largest."}, "log10_rates": {"about": "The common logarithm of (kT/h) exp(−E/kT), per second, with that migration barrier as E. The prefactor is assumed, and entropies and correlation are left out, so it may be off by a few powers of ten. It's for a defect that is already there.", "at_100_C": {"easiest direction": {"r²SCAN": 4.1, "PBEsol": 2.9, "RPBE": 5.5, "spread": 2.6}, "perfect crystal": {"r²SCAN": 5.5, "PBEsol": 5.3, "RPBE": 6.1, "spread": 0.8}}, "at_400_C": {"easiest direction": {"r²SCAN": 8.3, "PBEsol": 7.6, "RPBE": 9.0, "spread": 1.4}, "perfect crystal": {"r²SCAN": 9.0, "PBEsol": 9.0, "RPBE": 9.4, "spread": 0.4}}}}, "structures": {"of": "H as an interstitial, at the interface, relaxed in r²SCAN", "cell_A": [[0.0, 8.0993, 0.0], [-11.4542, 0.0, 0.0], [0.2327, -0.3445, 24.4566]], "interface_at_z_A": 12.23, "symbols": "Ni Al Ni Al Ni Al Ni Al Ni Al Ni Al Ni Al Ni Al N N N N N N N N N N N Al Al Al Al Al Al Al Al Al Al Al Ni Al Ni Al Ni Al Ni Al Ni Al Ni Al Ni Al Ni Al Ni Al Ni Al Ni Al Ni Al Ni Al Ni Al Ni Al Ni Al Ni Al Ni Al Ni Al Ni Al Ni Al Ni Al Ni Al Ni Al Ni Al Ni Al Ni Al Ni Al Ni Al Ni Al Ni Al Ni Al Ni Al Ni Al Ni Al Ni Al Ni Al Ni Al Ni Al Ni Al Ni Al Al Ni Al Ni Al Ni Ni Al Al Ni N N N N N N N N N N N Al Al Al Al Al Al Al Al Al Al Al N N N N N N N N N N N Al Al Al Al Al Al Al Al Al Al Al N N N N N N N N N N N Al Al Al Al Al Al Al Al Al Al Al H", "lowest_form_A": [[5.09, -0.4, 23.45], [6.52, -6.47, 23.68], [5.02, -4.46, 23.68], [6.48, -2.45, 23.76], [7.93, -0.39, 23.56], [9.36, -6.48, 23.72], [7.87, -4.44, 23.73], [9.36, -2.44, 23.8], [10.82, -0.41, 23.74], [0.75, -6.5, 23.74], [10.77, -4.47, 23.66], [0.78, -2.43, 23.79], [2.26, -0.44, 23.71], [3.63, -6.49, 23.71], [2.19, -4.51, 23.53], [3.64, -2.44, 23.75], [10.0, -6.96, 20.65], [6.87, -6.23, 20.62], [3.76, -5.52, 20.57], [0.62, -4.78, 20.55], [8.94, -4.02, 20.59], [5.83, -3.27, 20.62], [2.74, -2.56, 20.61], [11.07, -1.82, 20.6], [7.9, -1.08, 20.56], [4.77, -0.34, 20.54], [1.67, -7.69, 20.62], [8.25, -7.44, 21.22], [5.12, -6.71, 21.16], [2.01, -5.92, 21.19], [10.34, -5.18, 21.24], [7.21, -4.47, 21.28], [4.11, -3.79, 21.26], [1.0, -3.06, 21.16], [9.3, -2.25, 21.09], [6.15, -1.49, 21.16], [3.05, -0.79, 21.26], [11.4, -8.18, 21.29], [4.84, -6.12, 1.27], [6.24, -4.11, 1.27], [4.82, -2.11, 1.33], [6.24, -0.06, 1.18], [7.67, -6.12, 1.3], [9.12, -4.11, 1.26], [7.66, -2.08, 1.3], [9.09, -0.06, 1.23], [10.54, -6.15, 1.3], [0.54, -4.13, 1.23], [10.56, -2.09, 1.3], [0.55, -0.07, 1.27], [1.98, -6.17, 1.27], [3.38, -4.12, 1.23], [2.0, -2.09, 1.33], [3.43, -0.07, 1.23], [4.83, -4.11, 3.32], [6.26, -2.09, 3.32], [4.84, -0.06, 3.25], [6.26, -6.14, 3.29], [7.69, -4.12, 3.32], [9.12, -2.09, 3.31], [7.68, -0.06, 3.26], [9.1, -6.14, 3.29], [10.54, -4.12, 3.27], [0.52, -2.1, 3.31], [10.53, -0.06, 3.28], [0.52, -6.14, 3.28], [1.96, -4.12, 3.26], [3.39, -2.09, 3.33], [1.97, -0.07, 3.29], [3.4, -6.14, 3.28], [4.84, -2.12, 5.33], [6.27, -8.17, 5.32], [4.86, -6.14, 5.26], [6.26, -4.12, 5.35], [7.7, -2.1, 5.34], [9.1, -8.16, 5.33], [7.69, -6.13, 5.32], [9.13, -4.11, 5.36], [10.53, -2.07, 5.35], [0.51, -8.16, 5.29], [10.51, -6.14, 5.29], [0.5, -4.11, 5.3], [1.92, -2.08, 5.34], [3.41, -0.08, 5.29], [1.94, -6.15, 5.26], [3.38, -4.12, 5.3], [4.86, -8.21, 7.31], [6.23, -6.12, 7.36], [4.77, -4.08, 7.37], [6.27, -2.08, 7.38], [7.69, -8.14, 7.4], [9.11, -6.14, 7.39], [7.69, -4.11, 7.4], [9.13, -2.09, 7.41], [10.55, -8.15, 7.32], [0.47, -6.12, 7.28], [10.55, -4.12, 7.43], [0.53, -2.13, 7.41], [1.92, -8.17, 7.28], [3.42, -6.14, 7.21], [1.94, -4.14, 7.27], [3.36, -2.08, 7.32], [4.64, -5.95, 9.33], [6.2, -4.04, 9.35], [4.73, -2.01, 9.38], [6.18, -8.13, 9.37], [7.58, -6.13, 9.45], [9.1, -4.14, 9.41], [7.72, -2.05, 9.48], [9.22, -8.16, 9.37], [10.63, -6.18, 9.4], [3.38, -1.62, 11.31], [10.64, -2.14, 9.49], [0.6, -8.14, 9.35], [1.97, -6.16, 9.07], [3.14, -4.04, 9.38], [1.99, -1.95, 9.43], [3.39, -8.04, 9.24], [4.63, -3.81, 11.22], [6.26, -1.99, 11.35], [5.85, -6.22, 11.32], [7.49, -4.26, 11.31], [9.21, -2.18, 11.42], [7.76, -8.15, 11.2], [9.02, -6.21, 11.49], [10.52, -4.47, 11.26], [10.78, -8.14, 11.29], [1.09, -5.92, 11.2], [0.72, -2.7, 11.3], [0.64, -4.16, 9.41], [8.3, -7.33, 13.12], [5.22, -6.64, 13.08], [1.92, -5.94, 12.96], [10.28, -5.19, 13.18], [7.24, -4.44, 13.28], [4.09, -3.72, 13.18], [0.96, -2.93, 13.17], [9.3, -2.22, 13.3], [6.19, -1.53, 13.2], [3.11, -0.85, 13.03], [11.37, -8.14, 13.18], [10.07, -6.97, 13.8], [6.92, -6.18, 13.81], [3.73, -5.48, 13.56], [0.6, -4.72, 13.69], [8.96, -3.98, 13.79], [5.83, -3.3, 13.77], [2.73, -2.57, 13.77], [11.04, -1.76, 13.8], [7.93, -1.01, 13.75], [4.83, -0.3, 13.66], [1.68, -7.72, 13.6], [10.01, -6.96, 15.67], [6.89, -6.23, 15.67], [3.75, -5.51, 15.53], [0.64, -4.76, 15.6], [8.97, -4.01, 15.69], [5.84, -3.29, 15.66], [2.72, -2.55, 15.64], [11.06, -1.81, 15.68], [7.92, -1.04, 15.65], [4.8, -0.33, 15.58], [1.7, -7.71, 15.54], [8.27, -7.4, 16.26], [5.12, -6.68, 16.18], [2.02, -5.96, 16.16], [10.35, -5.2, 16.23], [7.22, -4.46, 16.24], [4.09, -3.76, 16.19], [0.98, -3.0, 16.22], [9.3, -2.25, 16.23], [6.16, -1.52, 16.2], [3.06, -0.78, 16.19], [11.42, -8.14, 16.22], [8.26, -7.38, 18.14], [5.13, -6.66, 18.09], [2.01, -5.94, 18.07], [10.34, -5.19, 18.12], [7.21, -4.44, 18.13], [4.09, -3.73, 18.1], [0.98, -2.98, 18.12], [9.3, -2.23, 18.13], [6.16, -1.5, 18.1], [3.04, -0.77, 18.09], [11.39, -8.12, 18.12], [10.01, -6.94, 18.74], [6.87, -6.2, 18.71], [3.75, -5.48, 18.67], [0.63, -4.75, 18.67], [8.95, -4.0, 18.69], [5.83, -3.26, 18.7], [2.73, -2.53, 18.7], [11.06, -1.78, 18.69], [7.91, -1.04, 18.67], [4.78, -0.31, 18.66], [1.68, -7.68, 18.71], [4.18, -5.37, 10.82]], "top_of_the_easiest_route_A": [[5.09, -0.4, 23.45], [6.52, -6.47, 23.68], [5.02, -4.46, 23.68], [6.48, -2.45, 23.76], [7.93, -0.39, 23.56], [9.36, -6.48, 23.72], [7.87, -4.44, 23.73], [9.36, -2.44, 23.8], [10.82, -0.41, 23.74], [0.75, -6.5, 23.74], [10.77, -4.47, 23.66], [0.78, -2.43, 23.79], [2.26, -0.44, 23.71], [3.63, -6.49, 23.71], [2.19, -4.51, 23.53], [3.64, -2.44, 23.75], [10.0, -6.96, 20.65], [6.87, -6.23, 20.62], [3.76, -5.52, 20.57], [0.62, -4.78, 20.55], [8.94, -4.02, 20.59], [5.83, -3.27, 20.62], [2.74, -2.56, 20.61], [11.07, -1.82, 20.6], [7.9, -1.08, 20.56], [4.77, -0.34, 20.54], [1.67, -7.69, 20.62], [8.25, -7.44, 21.22], [5.12, -6.71, 21.16], [2.01, -5.92, 21.19], [10.34, -5.18, 21.24], [7.21, -4.47, 21.28], [4.11, -3.79, 21.26], [1.0, -3.06, 21.16], [9.3, -2.25, 21.09], [6.15, -1.49, 21.16], [3.05, -0.79, 21.26], [11.4, -8.18, 21.29], [4.84, -6.12, 1.27], [6.25, -4.11, 1.27], [4.82, -2.11, 1.33], [6.25, -0.06, 1.18], [7.68, -6.12, 1.3], [9.12, -4.11, 1.26], [7.66, -2.09, 1.3], [9.1, -0.06, 1.23], [10.54, -6.15, 1.29], [0.55, -4.13, 1.22], [10.57, -2.09, 1.3], [0.55, -0.08, 1.27], [1.98, -6.17, 1.27], [3.38, -4.13, 1.23], [2.0, -2.1, 1.33], [3.44, -0.07, 1.22], [4.83, -4.12, 3.31], [6.27, -2.1, 3.32], [4.85, -0.07, 3.25], [6.27, -6.15, 3.28], [7.7, -4.12, 3.32], [9.13, -2.1, 3.31], [7.69, -0.07, 3.26], [9.12, -6.15, 3.29], [10.55, -4.13, 3.28], [0.53, -2.1, 3.32], [10.54, -0.08, 3.28], [0.52, -6.15, 3.27], [1.96, -4.12, 3.26], [3.4, -2.1, 3.33], [1.97, -0.07, 3.29], [3.4, -6.15, 3.27], [4.85, -2.13, 5.34], [6.28, -8.18, 5.31], [4.86, -6.15, 5.24], [6.28, -4.13, 5.33], [7.72, -2.11, 5.34], [9.11, -8.17, 5.32], [7.71, -6.14, 5.31], [9.14, -4.12, 5.36], [10.55, -2.08, 5.35], [0.52, -8.17, 5.3], [10.53, -6.15, 5.3], [0.51, -4.12, 5.31], [1.93, -2.09, 5.36], [3.41, -0.09, 5.29], [1.94, -6.15, 5.24], [3.38, -4.12, 5.29], [4.86, -8.2, 7.31], [6.26, -6.14, 7.32], [4.8, -4.11, 7.31], [6.28, -2.1, 7.36], [7.72, -8.16, 7.37], [9.12, -6.15, 7.39], [7.69, -4.13, 7.4], [9.14, -2.1, 7.4], [10.57, -8.16, 7.33], [0.5, -6.12, 7.3], [10.56, -4.13, 7.43], [0.55, -2.15, 7.43], [1.93, -8.19, 7.3], [3.41, -6.16, 7.18], [1.96, -4.15, 7.29], [3.38, -2.1, 7.34], [4.72, -6.05, 9.2], [6.16, -4.08, 9.35], [4.78, -2.02, 9.37], [6.21, -8.14, 9.36], [7.57, -6.15, 9.44], [9.1, -4.17, 9.41], [7.71, -2.08, 9.46], [9.21, -8.18, 9.37], [10.64, -6.21, 9.42], [3.58, -1.51, 11.35], [10.61, -2.14, 9.46], [0.6, -8.16, 9.35], [2.01, -6.18, 9.1], [3.25, -4.13, 9.36], [2.03, -2.0, 9.46], [3.41, -8.05, 9.24], [4.67, -3.77, 11.26], [6.3, -2.0, 11.36], [5.71, -6.16, 11.29], [7.48, -4.27, 11.31], [9.18, -2.21, 11.42], [7.77, -8.19, 11.19], [8.97, -6.24, 11.48], [10.51, -4.55, 11.28], [10.77, -8.29, 11.29], [1.16, -5.85, 11.2], [0.52, -2.7, 11.35], [0.64, -4.18, 9.41], [8.29, -7.34, 13.1], [5.2, -6.64, 13.07], [1.91, -5.93, 12.98], [10.27, -5.19, 13.2], [7.23, -4.44, 13.28], [4.08, -3.71, 13.16], [0.93, -2.92, 13.2], [9.28, -2.22, 13.3], [6.18, -1.52, 13.21], [3.12, -0.83, 13.05], [11.36, -8.14, 13.19], [10.06, -6.96, 13.8], [6.9, -6.18, 13.79], [3.71, -5.48, 13.57], [0.58, -4.71, 13.71], [8.94, -3.98, 13.8], [5.82, -3.3, 13.77], [2.71, -2.56, 13.75], [11.02, -1.75, 13.82], [7.92, -1.01, 13.75], [4.83, -0.29, 13.69], [1.67, -7.72, 13.6], [10.0, -6.96, 15.67], [6.88, -6.23, 15.66], [3.74, -5.51, 15.54], [0.63, -4.76, 15.61], [8.96, -4.01, 15.7], [5.83, -3.28, 15.66], [2.71, -2.55, 15.63], [11.05, -1.8, 15.7], [7.91, -1.04, 15.66], [4.79, -0.32, 15.59], [1.68, -7.71, 15.54], [8.26, -7.4, 16.26], [5.12, -6.67, 16.19], [2.02, -5.96, 16.16], [10.34, -5.2, 16.23], [7.21, -4.46, 16.24], [4.08, -3.76, 16.19], [0.97, -3.0, 16.22], [9.29, -2.25, 16.24], [6.16, -1.52, 16.2], [3.05, -0.78, 16.19], [11.4, -8.14, 16.22], [8.26, -7.38, 18.14], [5.12, -6.65, 18.09], [2.01, -5.94, 18.07], [10.33, -5.19, 18.12], [7.2, -4.44, 18.13], [4.08, -3.72, 18.1], [0.98, -2.98, 18.12], [9.29, -2.23, 18.14], [6.16, -1.5, 18.1], [3.03, -0.77, 18.09], [11.39, -8.12, 18.12], [10.01, -6.94, 18.74], [6.86, -6.2, 18.71], [3.74, -5.48, 18.67], [0.63, -4.75, 18.67], [8.95, -4.0, 18.69], [5.82, -3.26, 18.7], [2.72, -2.53, 18.7], [11.06, -1.78, 18.69], [7.9, -1.04, 18.67], [4.78, -0.31, 18.66], [1.67, -7.68, 18.71], [2.11, -2.28, 10.99]]}, "run_times": ["search for forms and paths on the learned potential PET-MAD (197 atoms): 7,550 s on 16 vCPUs (AMD EPYC).", "r²SCAN relaxations of forms, paths and saddles in the DFT code, 14 runs (197 atoms): 22 to 137 s each on one H100.", "force constants on the learned potential PET-MAD, from which DFT's optimiser starts, 11 runs (197 atoms): 77 to 295 s each on 8 vCPUs (AMD EPYC, Intel Xeon).", "search for forms and paths on the learned potential PET-MAD, 10 runs (129 to 197 atoms): 2 to 420 s each on 8 vCPUs (AMD EPYC, Intel Xeon).", "r²SCAN single point, with a search for lower electronic states, in the DFT code, 23 runs (129 to 197 atoms): 44 to 61 s each on one H100.", "PBEsol stresses of the perfect crystal, for its lattice, in the DFT code (2 atoms): 5 s on 16 vCPUs (AMD EPYC).", "PBEsol single point, with a search for lower electronic states, in the DFT code, 5 runs (197 atoms): 23 to 28 s each on one H100.", "RPBE stresses of the perfect crystal, for its lattice, in the DFT code (2 atoms): 7 s on 16 vCPUs (AMD EPYC).", "RPBE single point, with a search for lower electronic states, in the DFT code, 5 runs (197 atoms): 24 to 33 s each on one H100.", "PBEsol single point, with a search for lower electronic states, in the DFT code, 3 runs (129 to 196 atoms): 96 to 414 s each on 16 vCPUs (Intel Xeon).", "RPBE single point, with a search for lower electronic states, in the DFT code, 3 runs (129 to 196 atoms): 78 to 473 s each on 16 vCPUs (AMD EPYC, Intel Xeon).", "r²SCAN relaxations of forms, paths and saddles in the DFT code, 2 runs (129 atoms): 520 to 583 s each on 8 vCPUs (AMD EPYC, Intel Xeon).", "r²SCAN single point, with a search for lower electronic states, in the DFT code (129 atoms): 327 s on 16 vCPUs (Intel Xeon).", "r²SCAN single point, with a search for lower electronic states, in the DFT code (128 atoms): 31 s on one H200.", "PBEsol single point, with a search for lower electronic states, in the DFT code (128 atoms): 17 s on one H200.", "RPBE single point, with a search for lower electronic states, in the DFT code (128 atoms): 22 s on one H200."]}